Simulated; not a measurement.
{"title": "Ordered monolayers of R–Si(OH)₃ (R = 11-aminoundecyl) on hydroxylated α-Al₂O₃(0001), with 15.3 bridging OH per nm²", "method": "Plane-wave PAW DFT in VASP 6.6.1, at 0 K with no vibrations. rev-vdW-DF2 relaxed the structures, and r²SCAN+rVV10, optB88-vdW and BEEF-vdW are single points on those. The three vdW-DFs use VASP's recommended PAW datasets at 500 eV, and r²SCAN+rVV10 harder ones at 600 eV. The single points have real-space projectors, a dipole correction and on a metal a finer mesh of k-points than the relaxations. Smearing is Gaussian, of 0.15 eV on a metal and otherwise 0.03, and energies are extrapolated to none. At each density, rigid molecules with extended chains were packed from random starts, the learned potential PET-MAD-S with D3 relaxed and varied the best of those, and DFT relaxed the lowest few. The free molecule is the lowest of up to four conformers, with its chain extended.", "known_errors": "This kind of calculation missed our marks against measured monolayers, each of which was compared at its measured density, or else at the one with the lowest energy per molecule. For 33 layers the change of work function was off by 0.5 to 0.6 eV (69 to 87%, by the functional), mostly too negative, which is about as poor as guessing one value. Only 8 of those were measured from a clean face, and there rev-vdW-DF2 was off by 0.4 eV (56%). The tilts of 22 were off by 23° (109%), mostly too large. The thicknesses of 13 were off by 18%, and the densities of 18 by 19%, both mostly too small. The energies are unchecked. A second, harder search of 55 random layers found a packing over 0.1 eV lower for 3 of them, by up to 0.3 eV (16%). It moved their changes of work function, which depend strongly on the packing, by about 0.14 eV (12%) on average, and by up to 1.6 eV. Finer k-points moved 16 layers' energies by at most 0.02 eV (0.3% on average). The layer is a perfect crystal with at most three molecules in its cell, on a flat face. So small a cell can space the heads unevenly, which overstates a layer's crowding. A real layer has disordered chains, domains and pinholes, and may rebuild the face, as thiolates do on Cu, Ag and Au by binding adatoms. The search started from the stated form of the head, with acidic protons free to move, so another form may be lower. No barrier to forming the layer, or to its falling apart, was calculated. The energies leave out the entropy that a gas loses on binding, and any solvent, so they don't by themselves say which density forms. Its silanols aren't condensed with each other, as a real silane layer's partly are.", "face": {"name": "hydroxylated α-Al₂O₃(0001), with 15.3 bridging OH per nm²", "made": "The slab was cut from the bulk crystal, with 4 Al–O₃–Al layers, of which the lowest is held. Each outer Al was replaced by three H. Its back is bare and relaxed. It keeps the lattice constants of r²SCAN+rVV10, and was relaxed again in each layer's own cell."}, "molecule": {"formula": "C₁₁H₂₇NO₃Si", "smiles": "O[Si](O)(O)CCCCCCCCCCCN", "R": "11-aminoundecyl"}, "equation": "O–H* + R–Si(OH)₃ → O–Si(OH)₂R* + H₂O", "notation": "* marks what is on the face, and a negative energy is downhill from the clean face and the gas. A tilt is from the face's normal, and the thickness runs from the clean face's highest atom to each molecule's highest, both other than H, and is averaged over the cell's molecules. The change of work function is that of the vacuum level over the face, against that under the slab. It leaves out band bending.", "layers": [{"molecules_per_nm²": 5.11, "area_per_molecule_Å²": 19.6, "molecules_in_the_cell": 1, "k_points": "4×4", "energy_of_the_equation_per_molecule_eV": {"rev-vdW-DF2": -0.89, "r²SCAN+rVV10": -0.92, "optB88-vdW": -1.36, "BEEF-vdW": -0.31}, "energy_per_area_in_rev-vdW-DF2_eV_per_nm²": -4.6, "change_of_work_function_eV": {"rev-vdW-DF2": 0.74, "r²SCAN+rVV10": 0.8, "optB88-vdW": 0.75, "BEEF-vdW": 0.79}, "tilt_of_each_tail_degrees": [2], "thickness_Å": 17.3, "gauche_bonds_within_the_cell's_tails": 0, "each_molecule's_bonds_to_the_face_Å": ["Si–O 1.66"], "packings_relaxed_with_the_potential": 80, "DFT's_other_packings_above_it_eV_per_molecule": [0.1, 0.12]}, {"molecules_per_nm²": 3.41, "area_per_molecule_Å²": 29.3, "molecules_in_the_cell": 2, "k_points": "3×3", "energy_of_the_equation_per_molecule_eV": {"rev-vdW-DF2": -1.31, "r²SCAN+rVV10": -1.33, "optB88-vdW": -1.77, "BEEF-vdW": -0.74}, "energy_per_area_in_rev-vdW-DF2_eV_per_nm²": -4.5, "change_of_work_function_eV": {"rev-vdW-DF2": 1.0, "r²SCAN+rVV10": 1.05, "optB88-vdW": 1.01, "BEEF-vdW": 1.04}, "tilt_of_each_tail_degrees": [47, 51], "thickness_Å": 12.4, "gauche_bonds_within_the_cell's_tails": 1, "each_molecule's_bonds_to_the_face_Å": ["Si–O 1.66", "Si–O 1.65"], "packings_relaxed_with_the_potential": 80, "DFT's_other_packings_above_it_eV_per_molecule": [0.08, 0.1]}], "between_the_densities": {"molecules_per_nm²_with_the_lowest_energy_per_molecule": {"rev-vdW-DF2": 3.41, "r²SCAN+rVV10": 3.41, "optB88-vdW": 3.41, "BEEF-vdW": 3.41}, "one_density_is_within_0.05_eV_of_the_lowest_in_every_method": true, "energy_of_each_added_molecule_eV": {"from 3.41 to 5.11 per nm²": {"rev-vdW-DF2": -0.1, "r²SCAN+rVV10": -0.1, "optB88-vdW": -0.5, "BEEF-vdW": 0.5}}, "note": "An added molecule's energy is a small difference between two layers, which magnifies their errors several times."}, "structure_of_one_layer": {"molecules_per_nm²": 5.11, "cell_Å": [[4.491, -1.556, 0.0], [-0.898, 4.668, 0.0], [0.0, 0.0, 48.0]], "atoms_Å": ["Al 0.00 0.00 1.00 held", "O 2.92 -0.97 1.14 held", "O 3.87 1.45 1.14 held", "O 1.30 1.07 1.14 held", "Al 0.90 2.59 2.00 held", "Al 2.70 0.52 2.30", "O 0.62 4.04 3.31", "O -0.22 1.63 3.30", "O 2.30 2.12 3.29", "Al -0.90 4.67 4.18", "Al 0.90 2.60 4.64", "O 3.85 1.68 5.51", "O 1.14 0.97 5.50", "O 2.22 3.57 5.50", "Al 2.71 0.50 6.42", "Al 4.50 -1.55 6.80", "O 2.58 2.08 7.93", "O 1.59 -0.44 7.54", "H 1.85 -0.49 8.50", "O 4.14 0.06 7.59", "H 0.34 2.32 7.49", "Si 2.22 2.08 9.54", "O 0.90 1.14 9.83", "O 1.74 3.67 9.80", "C 3.33 1.71 11.02", "C 2.49 1.67 12.31", "C 3.36 1.40 13.55", "C 2.57 1.52 14.86", "C 3.40 1.22 16.11", "C 2.63 1.44 17.41", "C 3.44 1.13 18.67", "C 2.66 1.42 19.95", "C 3.46 1.13 21.23", "C 2.69 1.47 22.50", "C 3.46 1.17 23.78", "N 2.71 1.63 24.96", "H 0.16 1.29 9.19", "H 1.16 3.81 10.57", "H 4.01 2.57 11.10", "H 3.91 0.79 10.92", "H 1.70 0.90 12.25", "H 1.96 2.63 12.46", "H 3.81 0.39 13.47", "H 4.21 2.11 13.57", "H 2.16 2.54 14.94", "H 1.70 0.84 14.83", "H 4.31 1.86 16.11", "H 3.77 0.17 16.06", "H 1.71 0.81 17.40", "H 2.28 2.49 17.44", "H 4.37 1.74 18.66", "H 3.76 0.07 18.65", "H 1.73 0.81 19.96", "H 2.34 2.48 19.96", "H 3.76 0.07 21.25", "H 4.40 1.71 21.21", "H 2.41 2.55 22.50", "H 1.73 0.91 22.51", "H 4.43 1.71 23.77", "H 3.70 0.08 23.81", "H 1.81 1.13 25.00", "H 3.21 1.38 25.81"]}, "run_times": ["rev-vdW-DF2 relaxation of a molecule in VASP, with the learned potential PET-MAD-S choosing the steps, 4 runs (43 atoms): 396 to 907 s each on 32 vCPUs (AMD EPYC).", "single points of a molecule in VASP, in rev-vdW-DF2, optB88-vdW, BEEF-vdW (43 atoms): 570 s on 32 vCPUs (AMD EPYC).", "single points of a molecule in VASP, in r²SCAN+rVV10 (43 atoms): 577 s on 32 vCPUs (AMD EPYC).", "rev-vdW-DF2 relaxation of a molecule in VASP, with the learned potential PET-MAD-S choosing the steps (3 atoms): 206 s on 8 vCPUs (AMD EPYC).", "single points of a molecule in VASP, in rev-vdW-DF2, optB88-vdW, BEEF-vdW (3 atoms): 410 s on 8 vCPUs (AMD EPYC).", "single points of a molecule in VASP, in r²SCAN+rVV10 (3 atoms): 295 s on 8 vCPUs (AMD EPYC).", "search over packings with the learned potential PET-MAD-S and D3 (62 atoms): 353 s on 16 vCPUs (Intel Xeon).", "rev-vdW-DF2 relaxation in VASP, with the learned potential PET-MAD-S choosing the steps, 9 runs (62 to 146 atoms): 446 to 1,870 s each on 32 vCPUs (AMD EPYC, Intel Xeon).", "rev-vdW-DF2 relaxation in VASP, with the learned potential PET-MAD-S choosing the steps, 2 runs (22 atoms): 388 to 560 s each on 16 vCPUs (AMD EPYC, Intel Xeon).", "single points in VASP, in rev-vdW-DF2, optB88-vdW, BEEF-vdW, 3 runs (62 to 146 atoms): 456 to 1,239 s each on 32 vCPUs (AMD EPYC).", "single points in VASP, in r²SCAN+rVV10, 4 runs (22 to 146 atoms): 612 to 1,194 s each on 32 vCPUs (AMD EPYC, Intel Xeon).", "single points in VASP, in rev-vdW-DF2, with spin, 2 runs (62 to 146 atoms): 395 to 1,270 s each on 32 vCPUs (AMD EPYC).", "single points in VASP, in rev-vdW-DF2, optB88-vdW, BEEF-vdW (22 atoms): 702 s on 16 vCPUs (AMD EPYC).", "search over packings with the learned potential PET-MAD-S and D3 (146 atoms): 1,318 s on 32 vCPUs (AMD EPYC)."]}